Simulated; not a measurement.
{"material": "F-43m BP(110) on Pnma MgB₄(101)", "family": "junctions of semiconductors and insulators", "design": {"substrate": "MgB4", "film": "BP", "fit": 1}, "method": "One abrupt interface between two stoichiometric slabs in vacuum, at 0 K, with the film strained to the substrate. Indices are on the axes of each space group's standard setting. Each crystal was relaxed beforehand in r²SCAN+rVV10 in VASP. The learned potential PET-MAD ranked its faces and endings, and with D3 chose the arrangement, and but for magnetic metals and some other magnets set the film's thinning and inner displacements and each slab's far face, which DFT holds as they are. r²SCAN+rVV10 in our DFT code (PAW, 480 eV, dipole correction) relaxed up to 6 Å on each side of the interface, and the same atoms of each slab alone, for up to three pairs of endings. The values are those of the pair with the highest work of separation less the cost of its two cuts, which is the potential's less what the bare slabs gain in DFT. Band edges are those of the unstrained bulk crystals in HSE06, plus any spin–orbit shift from r²SCAN in VASP, lined up by the atoms' potentials in each slab's middle, and followed to the interface along any field there.", "check_against_measurements": {"summary": "The valence offsets were compared with published measurements on 103 pairs, whatever face was measured, and the conduction offsets on 40, many of them derived from measured gaps. They were 0.91 and 0.93 eV off (root mean square). Half of the valence offsets were within 0.38 eV, but 19 missed by over 1 eV, and the worst by 3.9 eV. Sorted afterwards, those with a face that is said to be made neutral by a partly filled plane, or with a warning of a field, did no better than predicting no change, and those with a gap of over 6 eV were about 1.2 eV off. The work and the dipole are unchecked. About a fifth of the library was added after this comparison: most of its magnets, ordered alloys and semimetals, every crystal of over 24 atoms, and those with Pr, Nd or a noble gas.", "properties": {"valence offset": {"bar": "missed, with a mean error in a change of 0.92 eV, against a bar of 0.35 and 1.76 for predicting no change", "least_change_taken_as_resolved": "0.95 eV"}, "conduction offset": {"bar": "missed, with a mean error in a change of 0.70 eV, against a bar of 0.35 and 1.42 for predicting no change", "least_change_taken_as_resolved": "0.95 eV"}}}, "known_limit": "Our DFT code often warns that a k-mesh, which is shifted off Γ, lacks the crystal's symmetry. For 107 bulk crystals with that warning, the HSE06 gaps were within 0.1 eV of VASP's. Its effect on the slabs is untested.", "warnings": ["Nothing tests how far the two crystals would react in time, or whether this interface could be grown. Other faces, endings or oxygen contents can give very different values."], "caution": "Some of these results are doubtful; see the notes after them.", "substrate": {"formula": "MgB4", "space_group": "Pnma", "lattice_lengths_A": [5.467, 4.377, 7.393], "face": "(101)", "cells_in_the_ending": 1, "outer_planes_before_relaxing": "MgB, Mg at 0.5 Å, B₃ at 1.0 Å, B₄ at 1.5 Å", "on_the_relaxed_bare_face": "each element's outermost atom lies at a depth of 0.0 Å for Mg and 0.2 Å for B", "hse06_gap_eV": 0.67, "r2scan_rvv10_gap_without_spin_orbit_coupling_eV": 0.44, "spin_orbit_coupling_included": false, "bare_ionisation_energy_eV": 2.85, "bare_electron_affinity_eV": 2.18}, "film": {"formula": "BP", "space_group": "F-43m", "lattice_lengths_A": [4.527, 4.527, 4.527], "face": "(110)", "cells_in_the_ending": 1, "outer_planes_before_relaxing": "BP, BP at 1.6 Å", "on_the_relaxed_bare_face": "each element's outermost atom lies at a depth of 0.0 Å for P and 0.5 Å for B", "note": "The lattice lengths are the unstrained crystal's, and the bare levels the strained film's.", "hse06_gap_eV": 1.95, "r2scan_rvv10_gap_without_spin_orbit_coupling_eV": 1.38, "spin_orbit_coupling_included": false, "bare_ionisation_energy_eV": 5.77, "bare_electron_affinity_eV": 3.82}, "fit": "3 cells of BP(110) on 1 of MgB₄(101), with [001] along [010], in 40.2 Å² and 184 atoms; the film is strained by −3.3% and −4.2% in the plane and +1.3% along its normal", "values": {"valence_offset_eV": -0.88, "conduction_offset_eV": 0.4, "work_of_separation_J_per_m2": 1.9, "shortest_distance_across_A": 1.9, "interface_dipole_eV": 2.03, "alignment": "straddling (type I), with the lower conduction edge in MgB₄ and the higher valence edge in MgB₄"}, "standard_errors": {}, "definitions": {"valence_offset_eV": "The film's valence edge less the substrate's.", "conduction_offset_eV": "The film's conduction edge less the substrate's.", "work_of_separation_J_per_m2": "The energy to part the interface into two relaxed slabs, with the film still strained.", "shortest_distance_across_A": "The shortest distance between an atom of the substrate and one of the film.", "interface_dipole_eV": "How far joining raises the film's levels against the substrate's, from where a common vacuum level puts them."}, "search": ["the learned potential PET-MAD, with D3's dispersion, relaxed 32 placings, and has a work of separation of 2.22 J/m² for this one", "MgB₄ ends, before relaxing and in one cell of its face, in MgB, Mg at 0.5 Å, B₃ at 1.0 Å, B₄ at 1.5 Å", "BP ends, before relaxing and in one cell of its face, in BP, BP at 1.6 Å"], "other_endings": [], "bonding": "shortest distance across 1.90 Å (P–B, the film's atom first); contacts within 1.17 times their covalent radii and 0.7 Å of both atoms' shortest: P–B 2.5 per nm² at 1.90 Å, B–Mg 2.5 per nm² at 2.23 Å, P–Mg 5.0 per nm² at 2.44–2.77 Å", "structure": {"cell_A": [[4.377, 0.0, 0.0], [0.0, 9.195, 0.0], [0.0, 0.0, 57.6]], "symbols": "B Mg Mg B B B B B B B B B B B B B B Mg Mg B B Mg Mg B B B B B B B B B B B B B B Mg Mg B B Mg Mg B B B B B B B B B B B B B B Mg Mg B B Mg Mg B B B B B B B B B B B B B B Mg Mg B B Mg Mg B B B B B B B B B B B B B B Mg Mg B B P B P B P B P B P B P B P B P B P B P B P B P B P B P B P B P B P B P B P B P B P B P B P B P B P B P B P B P B P B P B P B P B P B P B P B P B P B P B P B P B P B P", "substrate_atoms": 100, "positions_from_the_learned_potential_A": [[1.1, 1.34, 6.9], [3.28, 8.07, 6.93], [1.05, 3.66, 6.82], [3.28, 4.79, 7.59], [4.1, 0.98, 7.64], [2.47, 0.98, 7.64], [1.09, 7.32, 7.84], [1.09, 9.06, 8.07], [4.12, 6.3, 8.13], [2.43, 6.3, 8.13], [0.25, 4.69, 8.8], [1.93, 4.69, 8.79], [3.28, 1.93, 8.97], [3.28, 3.66, 9.02], [0.26, 0.79, 9.39], [1.94, 0.79, 9.39], [1.09, 6.2, 9.35], [3.28, 7.73, 9.96], [1.1, 2.89, 10.23], [3.28, 0.85, 10.42], [1.09, 6.79, 11.0], [3.29, 4.77, 11.11], [1.09, 9.09, 11.52], [3.28, 1.47, 12.03], [4.12, 6.84, 12.05], [2.44, 6.84, 12.05], [1.09, 4.0, 12.35], [1.09, 5.73, 12.49], [4.12, 2.99, 12.6], [2.44, 2.99, 12.6], [0.25, 1.38, 13.22], [1.93, 1.38, 13.22], [3.28, 7.83, 13.33], [3.28, 0.37, 13.47], [0.25, 6.72, 13.77], [1.93, 6.72, 13.77], [1.09, 2.89, 13.79], [3.28, 4.47, 14.3], [1.09, 8.78, 14.69], [3.28, 6.78, 14.81], [1.09, 3.53, 15.41], [3.28, 1.53, 15.52], [1.09, 5.84, 15.91], [3.28, 7.42, 16.43], [4.12, 3.59, 16.44], [2.44, 3.59, 16.44], [1.09, 0.75, 16.75], [1.09, 2.48, 16.89], [4.12, 8.93, 16.99], [2.44, 8.93, 16.99], [0.25, 7.32, 17.62], [1.93, 7.32, 17.62], [3.28, 4.58, 17.73], [3.28, 6.31, 17.86], [0.25, 3.47, 18.17], [1.93, 3.47, 18.17], [1.09, 8.84, 18.18], [3.28, 1.22, 18.7], [1.09, 5.53, 19.09], [3.28, 3.53, 19.2], [1.09, 0.28, 19.8], [3.28, 7.47, 19.92], [1.09, 2.58, 20.31], [3.28, 4.17, 20.82], [4.12, 0.34, 20.84], [2.44, 0.34, 20.84], [1.09, 6.69, 21.14], [1.09, 8.43, 21.28], [4.12, 5.68, 21.39], [2.44, 5.68, 21.39], [0.25, 4.07, 22.01], [1.93, 4.07, 22.01], [3.28, 1.33, 22.12], [3.28, 3.06, 22.26], [0.25, 0.22, 22.56], [1.93, 0.22, 22.56], [1.09, 5.58, 22.58], [3.27, 7.21, 23.07], [1.11, 2.25, 23.64], [3.28, 0.35, 23.59], [1.08, 6.19, 24.16], [3.3, 4.18, 24.45], [1.07, 8.46, 24.73], [3.3, 1.1, 25.15], [4.11, 6.3, 25.16], [2.42, 6.31, 25.17], [1.09, 3.48, 25.77], [1.08, 5.22, 25.72], [4.12, 2.49, 25.99], [2.45, 2.49, 26.0], [0.28, 0.82, 26.28], [1.95, 0.84, 26.27], [3.27, 7.37, 26.34], [3.32, 9.05, 26.47], [0.24, 6.32, 26.86], [1.88, 6.35, 26.89], [1.08, 2.1, 27.19], [2.04, 4.21, 27.89], [1.71, 8.51, 27.99], [3.25, 6.3, 27.79], [2.58, 0.42, 50.26], [1.63, 8.08, 50.78], [0.67, 8.08, 48.99], [3.93, 0.42, 48.95], [2.86, 0.41, 47.32], [1.73, 8.08, 47.34], [0.67, 8.08, 45.71], [3.92, 0.42, 45.71], [2.86, 0.42, 44.09], [1.73, 8.08, 44.09], [0.67, 8.08, 42.47], [3.92, 0.42, 42.47], [2.86, 0.42, 40.85], [1.73, 8.08, 40.85], [0.67, 8.08, 39.23], [3.92, 0.42, 39.23], [2.86, 0.42, 37.61], [1.73, 8.08, 37.61], [0.67, 8.08, 35.98], [3.92, 0.42, 35.98], [2.86, 0.43, 34.36], [1.74, 8.09, 34.38], [0.66, 8.1, 32.79], [3.91, 0.43, 32.72], [2.85, 0.44, 31.08], [1.73, 8.1, 31.17], [0.45, 8.11, 29.82], [3.83, 0.4, 29.34], [2.58, 3.48, 50.26], [1.63, 1.95, 50.78], [0.67, 1.95, 48.99], [3.93, 3.48, 48.95], [2.86, 3.48, 47.32], [1.73, 1.95, 47.34], [0.67, 1.95, 45.71], [3.92, 3.48, 45.71], [2.86, 3.48, 44.09], [1.73, 1.95, 44.09], [0.67, 1.95, 42.47], [3.92, 3.48, 42.47], [2.86, 3.48, 40.85], [1.73, 1.95, 40.85], [0.67, 1.95, 39.23], [3.92, 3.48, 39.23], [2.86, 3.48, 37.61], [1.73, 1.95, 37.61], [0.67, 1.95, 35.98], [3.92, 3.48, 35.98], [2.86, 3.47, 34.36], [1.72, 1.95, 34.33], [0.68, 1.95, 32.67], [3.92, 3.46, 32.74], [2.86, 3.45, 31.12], [1.7, 1.95, 30.94], [0.63, 1.98, 29.13], [3.87, 3.49, 29.42], [2.58, 6.55, 50.26], [1.63, 5.01, 50.78], [0.67, 5.01, 48.99], [3.93, 6.55, 48.95], [2.86, 6.54, 47.32], [1.73, 5.01, 47.34], [0.67, 5.01, 45.71], [3.92, 6.55, 45.71], [2.86, 6.55, 44.09], [1.73, 5.01, 44.09], [0.67, 5.01, 42.47], [3.92, 6.55, 42.47], [2.86, 6.55, 40.85], [1.73, 5.01, 40.85], [0.67, 5.01, 39.23], [3.92, 6.55, 39.23], [2.86, 6.55, 37.61], [1.73, 5.01, 37.61], [0.67, 5.01, 35.98], [3.92, 6.55, 35.98], [2.85, 6.55, 34.38], [1.74, 5.01, 34.38], [0.66, 5.0, 32.79], [3.93, 6.55, 32.77], [2.82, 6.55, 31.18], [1.76, 4.99, 31.19], [0.5, 4.98, 29.83], [3.9, 6.54, 29.55]], "relaxed_positions_A": [[1.1, 1.34, 6.9], [3.28, 8.07, 6.93], [1.05, 3.66, 6.82], [3.28, 4.79, 7.59], [4.1, 0.98, 7.64], [2.47, 0.98, 7.64], [1.09, 7.32, 7.84], [1.09, 9.06, 8.07], [4.12, 6.3, 8.13], [2.43, 6.3, 8.13], [0.25, 4.69, 8.8], [1.93, 4.69, 8.79], [3.28, 1.93, 8.97], [3.28, 3.66, 9.02], [0.26, 0.79, 9.39], [1.94, 0.79, 9.39], [1.09, 6.2, 9.35], [3.28, 7.73, 9.96], [1.1, 2.89, 10.23], [3.28, 0.85, 10.42], [1.09, 6.79, 11.0], [3.29, 4.77, 11.11], [1.09, 9.09, 11.52], [3.28, 1.47, 12.03], [4.12, 6.84, 12.05], [2.44, 6.84, 12.05], [1.09, 4.0, 12.35], [1.09, 5.73, 12.49], [4.12, 2.99, 12.6], [2.44, 2.99, 12.6], [0.25, 1.38, 13.22], [1.93, 1.38, 13.22], [3.28, 7.83, 13.33], [3.28, 0.37, 13.47], [0.25, 6.72, 13.77], [1.93, 6.72, 13.77], [1.09, 2.89, 13.79], [3.28, 4.47, 14.3], [1.09, 8.78, 14.69], [3.28, 6.78, 14.81], [1.09, 3.53, 15.41], [3.28, 1.53, 15.52], [1.09, 5.84, 15.91], [3.28, 7.42, 16.43], [4.12, 3.59, 16.44], [2.44, 3.59, 16.44], [1.09, 0.75, 16.75], [1.09, 2.48, 16.89], [4.12, 8.93, 16.99], [2.44, 8.93, 16.99], [0.25, 7.32, 17.62], [1.93, 7.32, 17.62], [3.28, 4.58, 17.73], [3.28, 6.31, 17.86], [0.25, 3.47, 18.17], [1.93, 3.47, 18.17], [1.09, 8.84, 18.18], [3.28, 1.22, 18.7], [1.09, 5.53, 19.09], [3.28, 3.53, 19.2], [1.09, 0.28, 19.8], [3.28, 7.47, 19.92], [1.09, 2.58, 20.31], [3.28, 4.17, 20.82], [4.12, 0.34, 20.84], [2.44, 0.34, 20.84], [1.09, 6.69, 21.14], [1.09, 8.43, 21.28], [4.12, 5.68, 21.39], [2.44, 5.68, 21.39], [0.25, 4.07, 22.01], [1.93, 4.07, 22.01], [3.28, 1.33, 22.12], [3.28, 3.06, 22.26], [0.25, 0.22, 22.56], [1.93, 0.22, 22.56], [1.09, 5.58, 22.58], [3.24, 7.18, 23.09], [1.08, 2.21, 23.64], [3.28, 0.33, 23.59], [1.07, 6.18, 24.16], [3.29, 4.18, 24.4], [1.04, 8.43, 24.79], [3.28, 1.06, 25.15], [4.09, 6.26, 25.18], [2.4, 6.27, 25.19], [1.05, 3.47, 25.73], [1.05, 5.2, 25.7], [4.09, 2.47, 25.99], [2.4, 2.45, 25.94], [0.25, 0.81, 26.3], [1.92, 0.82, 26.27], [3.26, 7.34, 26.35], [3.29, 9.02, 26.43], [0.22, 6.3, 26.87], [1.86, 6.32, 26.91], [1.05, 2.1, 27.2], [2.51, 4.1, 27.55], [1.77, 8.51, 28.0], [3.24, 6.32, 27.83], [2.62, 0.49, 50.34], [1.67, 8.16, 50.86], [0.71, 8.16, 49.07], [3.97, 0.49, 49.03], [2.89, 0.49, 47.4], [1.77, 8.15, 47.42], [0.71, 8.15, 45.79], [3.96, 0.49, 45.79], [2.89, 0.49, 44.17], [1.77, 8.15, 44.17], [0.71, 8.15, 42.55], [3.96, 0.49, 42.55], [2.89, 0.49, 40.93], [1.77, 8.15, 40.93], [0.71, 8.15, 39.31], [3.96, 0.49, 39.31], [2.89, 0.49, 37.68], [1.77, 8.15, 37.68], [0.71, 8.15, 36.06], [3.96, 0.49, 36.06], [2.9, 0.5, 34.44], [1.77, 8.16, 34.46], [0.7, 8.17, 32.86], [3.94, 0.51, 32.8], [2.89, 0.52, 31.18], [1.76, 8.18, 31.24], [0.53, 8.19, 29.83], [3.83, 0.48, 29.44], [2.62, 3.56, 50.34], [1.67, 2.03, 50.86], [0.71, 2.03, 49.07], [3.97, 3.56, 49.03], [2.89, 3.56, 47.4], [1.77, 2.02, 47.42], [0.71, 2.02, 45.79], [3.96, 3.56, 45.79], [2.89, 3.56, 44.17], [1.77, 2.02, 44.17], [0.71, 2.02, 42.55], [3.96, 3.56, 42.55], [2.89, 3.56, 40.93], [1.77, 2.02, 40.93], [0.71, 2.02, 39.31], [3.96, 3.56, 39.31], [2.89, 3.56, 37.68], [1.77, 2.02, 37.68], [0.71, 2.02, 36.06], [3.96, 3.56, 36.06], [2.89, 3.55, 34.44], [1.76, 2.02, 34.41], [0.71, 2.02, 32.74], [3.95, 3.53, 32.81], [2.89, 3.53, 31.19], [1.72, 2.02, 31.0], [0.67, 2.04, 29.17], [3.9, 3.56, 29.49], [2.62, 6.62, 50.34], [1.67, 5.09, 50.86], [0.71, 5.09, 49.07], [3.97, 6.62, 49.03], [2.89, 6.62, 47.4], [1.77, 5.09, 47.42], [0.71, 5.09, 45.79], [3.96, 6.62, 45.79], [2.89, 6.62, 44.17], [1.77, 5.09, 44.17], [0.71, 5.09, 42.55], [3.96, 6.62, 42.55], [2.89, 6.62, 40.93], [1.77, 5.09, 40.93], [0.71, 5.09, 39.31], [3.96, 6.62, 39.31], [2.89, 6.62, 37.68], [1.77, 5.09, 37.68], [0.71, 5.09, 36.06], [3.96, 6.62, 36.06], [2.89, 6.62, 34.45], [1.78, 5.08, 34.45], [0.68, 5.08, 32.86], [3.96, 6.63, 32.84], [2.86, 6.63, 31.25], [1.79, 5.07, 31.26], [0.49, 5.07, 29.93], [3.94, 6.63, 29.57]], "largest_force_eV_per_A": 0.054}, "notes_on_the_results": {"warnings": ["The joined cell has next to no gap in r²SCAN, so the offsets depend on how the states there are filled."]}, "run_times": ["structure search with the learned potential PET-MAD and D3 (184 atoms): 462 s on 16 vCPUs (AMD EPYC).", "r²SCAN+rVV10 potentials and edges of a bulk crystal in our DFT code, 2 runs (2 to 20 atoms): 4 to 6 s each on 16 vCPUs (AMD EPYC, Intel Xeon).", "HSE06 band edges of a bulk crystal in our DFT code, 2 runs (2 to 20 atoms): 6 to 7 s each on 16 vCPUs (AMD EPYC, Intel Xeon).", "r²SCAN+rVV10 relaxation of a slab in our DFT code, 3 runs (84 to 184 atoms): 42 to 251 s each on 16 vCPUs (AMD EPYC).", "r²SCAN+rVV10 single point of a slab in our DFT code, 3 runs (84 to 184 atoms): 21 to 99 s each on 16 vCPUs (AMD EPYC)."]}